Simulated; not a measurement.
{"property": "segregation of a dopant, solute or vacancy to a planar fault", "host": "GaN", "host_structure": "wurtzite", "fault": "extrinsic stacking fault on (0 0 0 1)", "guest": "interstitial Cu, at a charge of +1", "series": ["Interstitials at the extrinsic stacking fault on (0 0 0 1) in wurtzite GaN"], "definition": "A segregation energy is that of the cell with the guest at a site, less that with it at the reference, 13.3 Å from the fault's middle. A negative one means that the fault binds the guest. The cell has a uniform background of opposite charge, and no free carriers. The record is for this charge alone, which needn't be the stable one. The fault is polar: in r²SCAN an electron's potential energy steps by −0.287 eV across it, as the height rises towards the cation face. So a positive guest lies 0.287 eV higher anywhere above the fault, until free carriers screen the step. Its energies are shifted to count from the crystal on the other side, with the repeated cell's own field taken out. Every method takes r²SCAN's step, so they agree more than they otherwise would.", "method": "r²SCAN, with plane waves and PAW, in a fixed periodic cell of 264 sites, in which the faults lie 29 Å apart and the guest 11.0 Å from its images. The learned potential PET-MAD, which knows no charge, relaxed 32 starts, in the empty spheres and bonds near the fault and far from it. r²SCAN relaxed every atom from 21 starts, among them the potential's lowest forms, shaken and without symmetry. The plane waves faded out smoothly about a cutoff of 510 eV, with Gaussian smearing of 0.01 eV, and energies are taken to zero width. The k-mesh was 2×2×1, shifted off Γ. The DFT code's search for lower electronic states ran on each final structure, and included magnetic ones. HSE06 and PBEsol repeated the main sites as single points on r²SCAN's structures, at 480 and 480 eV. The structures were scaled by 1.000 for PBEsol, which brings the pure host to that functional's own volume. There is no spin–orbit coupling, and no vibration or temperature. Neighbours are listed out to 2.37 Å, or to 1.22 times the nearest one's distance if that is more.", "known_errors": "No segregation energy has been checked against a measurement. Wider or longer cells moved ten guests' energies by 0.003 eV (3%) on average, and at most by 0.019. A search with about three times the starts, and harder shakes, changed one of 32 cases drawn at random by over 0.01 eV: an interstitial H, by 0.08. None of those guests had a lone pair.", "segregation_energy_on_the_lowest_site_found_in_or_beside_the_fault_eV": {"r2SCAN": -0.078, "HSE06": -0.103, "PBEsol": -0.067}, "agreement": "The methods agree on the sign. They span 0.036, or 44% of their mean size.", "sites": [{"height_ang": -0.29, "segregation_energy_eV": {"r2SCAN": 1.376}, "r2SCAN": {"neighbours_ang": "1 Ga at 2.160, 3 Ga at 2.184, 3 N at 2.246, 3 N at 2.295", "bader_charge_e": 0.5, "gap_on_a_mesh_that_misses_the_band_edges_eV": 2.42}}, {"height_ang": 0.3, "segregation_energy_eV": {"r2SCAN": 0.005}, "r2SCAN": {"neighbours_ang": "1 N at 2.006, 3 N at 2.020, 3 Ga at 2.383, 3 Ga at 2.395", "bader_charge_e": 0.45, "gap_on_a_mesh_that_misses_the_band_edges_eV": 2.59}}, {"height_ang": -2.28, "segregation_energy_eV": {"r2SCAN": -0.078, "HSE06": -0.103, "PBEsol": -0.067}, "r2SCAN": {"neighbours_ang": "4 N at 2.015, 6 Ga at 2.389", "bader_charge_e": 0.45, "gap_on_a_mesh_that_misses_the_band_edges_eV": 2.66}}, {"height_ang": 2.3, "segregation_energy_eV": {"r2SCAN": 1.466}, "r2SCAN": {"neighbours_ang": "1 Ga at 2.161, 3 Ga at 2.183, 3 N at 2.246, 3 N at 2.293", "bader_charge_e": 0.5, "gap_on_a_mesh_that_misses_the_band_edges_eV": 2.47}}, {"height_ang": 2.89, "segregation_energy_eV": {"r2SCAN": 0.093}, "r2SCAN": {"neighbours_ang": "1 N at 2.002, 3 N at 2.021, 3 Ga at 2.379, 3 Ga at 2.399", "bader_charge_e": 0.45, "gap_on_a_mesh_that_misses_the_band_edges_eV": 2.56}}, {"height_ang": -4.8, "segregation_energy_eV": {"r2SCAN": 0.01}, "r2SCAN": {"neighbours_ang": "3 N at 1.988, 3 Ga at 2.360, 3 Ga at 2.405", "bader_charge_e": 0.46, "gap_on_a_mesh_that_misses_the_band_edges_eV": 2.74}}, {"height_ang": -12.59, "segregation_energy_eV": {"r2SCAN": 0.0}, "r2SCAN": {"neighbours_ang": "3 N at 1.989, 3 Ga at 2.363, 3 Ga at 2.403", "bader_charge_e": 0.46, "gap_on_a_mesh_that_misses_the_band_edges_eV": 2.78}}, {"height_ang": 12.8, "segregation_energy_eV": {"r2SCAN": 0.97}, "r2SCAN": {"neighbours_ang": "1 N at 1.790, 1 N at 1.852, 1 Ga at 2.139, 1 Ga at 2.289", "bader_charge_e": 0.43, "gap_on_a_mesh_that_misses_the_band_edges_eV": 2.68}}, {"height_ang": 13.35, "role": "the reference", "stands_at_eV": 0.287, "r2SCAN": {"neighbours_ang": "3 N at 1.989, 3 Ga at 2.363, 3 Ga at 2.403", "bader_charge_e": 0.46, "gap_on_a_mesh_that_misses_the_band_edges_eV": 2.72}}], "clean_fault_r2SCAN": {"energy_mJ_per_m2": 78.7, "expansion_along_the_normal_ang": 0.013, "volume_for_each_site_ang3": 11.38}, "perfect_crystal_r2SCAN": {"space_group": "P6_3mc (186)", "unstrained_cell_to_which_the_indices_refer": {"a_ang": 3.184, "b_ang": 3.184, "c_ang": 5.184, "alpha": 90.0, "beta": 90.0, "gamma": 120.0}, "bulk_modulus_at_fixed_shape_and_sites_GPa": 197, "unstrained_gap_eV": 2.37}, "structures_r2SCAN": {"about": "The atoms are those nearest the guest, in Å from it, with z along the fault's normal.", "cell_ang": [[9.551, -5.514, 0.0], [0.0, 11.029, 0.0], [0.0, 0.0, 28.526]], "at_a_height_of_-2.28_ang": ["Cu 0.000 0.000 0.000", "N 0.000 0.000 -2.013", "N 0.000 -1.899 0.677", "N 1.645 0.950 0.677", "N -1.644 0.950 0.677", "Ga 1.685 -0.973 1.383", "Ga -1.685 -0.973 1.383", "Ga 0.000 1.946 1.383", "Ga 0.000 -1.944 -1.390", "Ga 1.684 0.972 -1.390", "Ga -1.684 0.972 -1.390"], "at_the_reference": ["Cu 0.000 0.000 0.000", "N 0.000 -1.896 0.601", "N 1.642 0.948 0.601", "N -1.642 0.948 0.601", "Ga -1.697 -0.980 1.321", "Ga 1.697 -0.980 1.321", "Ga 0.000 1.959 1.321", "Ga 1.658 0.957 -1.451", "Ga 0.000 -1.915 -1.451", "Ga -1.659 0.958 -1.451", "N -1.601 -0.924 -2.023", "N 1.601 -0.924 -2.023", "N 0.000 1.848 -2.023"]}, "run_times": ["r²SCAN relaxation of the perfect crystal, in the DFT code (4 atoms): 12 s on 8 vCPUs (AMD EPYC).", "r²SCAN relaxation of a fault, with single points of it and of the perfect crystal, in the DFT code, 2 runs (22 to 42 atoms): 70 to 102 s each on 16 vCPUs (AMD EPYC).", "a search of a guest's sites and forms on the learned potential PET-MAD (264 atoms): 381 s on 16 vCPUs (AMD EPYC).", "r²SCAN runs of the wide cell without a guest, in the DFT code, 2 runs (264 atoms): 34 to 280 s each on 16 vCPUs (AMD EPYC, Intel Xeon).", "r²SCAN relaxation and single point of a guest at one site, in the DFT code, 21 runs (265 atoms): 652 to 2,473 s each on 16 vCPUs (AMD EPYC, Intel Xeon).", "HSE06 single points on r²SCAN's structures, in the DFT code (265 atoms): 1,799 s on 32 vCPUs (AMD EPYC).", "PBEsol search for the perfect crystal's volume, in the DFT code (4 atoms): 4 s on 8 vCPUs (AMD EPYC).", "PBEsol single points on r²SCAN's structures, in the DFT code, 2 runs (265 atoms): 403 to 418 s each on 16 vCPUs (AMD EPYC, Intel Xeon 6975P-C)."]}